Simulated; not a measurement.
{"reaction": "SiHCl3 + In(CH3)3 → SiCl3CH3 + InH(CH3)2", "what": "Exchange of ligands in the gas: H on Si changes places with CH3 on the In of In(CH3)3.", "about": "One reaction of two uncharged molecules in the gas. The first is a precursor for atomic layer or chemical vapour deposition, a fragment of one or the product of its earlier exchanges, and the other a co-reactant, etchant, by-product or radical that it may meet. Such reactions run where doses overlap, and are only analogues of those on a surface. The reaction was listed by rule, so the same pair may react faster in another way, and its molecules may never have been made. Each is taken as a monomer, though some, such as BH3 and many of Al's, dimerise. Formulas show which atoms are joined, and no multiple bonds.", "method": {"program": "PySCF 2.15.1, in Gaussian basis sets with density fitting. Elements beyond Kr have scalar-relativistic core potentials, and lighter ones no relativity.", "search": "The learned potential OrbMol-v2 searched each molecule's shapes, conformers and spins. It sought the path from random guesses with the bonds half made, and by drawing the free molecules together, and followed each saddle down on both sides. Isomers of one complex are taken to interconvert freely.", "structures": "The lowest few forms of each molecule and the lowest path's saddles were relaxed in ωB97X-D3(BJ), in def2-TZVP with def2-SVP on C and H. So were that path's intermediates, and the reactants' complex and the deepest one where the potential binds them by over 34 kJ/mol, in one whole spin. That functional also gave the harmonic vibrations (by finite differences), the dipoles, the Mayer bond orders and the Hirshfeld charges, whose free atoms are spherical, spin-restricted Hartree–Fock ones.", "energies": "Single points on those structures in def2-TZVPD, with no counterpoise correction. ωB97M-V is the main method, and each molecule has the spin that is lowest in it. Open shells are unrestricted, and so is a singlet saddle, pair's complex or molecule with a partly filled d shell, where ωB97X-D3(BJ) finds that lower. Those states were tested for stability only in that functional, from which the others start. The d⁰ molecules of Cr, Ru and Os were tested too, unless a doubt says otherwise, but are taken as open shells only where all four functionals prefer that by 8 kJ/mol or more, since exact exchange favours it. Other singlet molecules are restricted and untested. r²SCAN has no exact exchange, and usually puts barriers too low. Spin–orbit coupling is left out, but for the levels of free O, OH and halogen atoms, which are from separate first-order PBE0 runs in our DFT code.", "CCSD(T)": "On restricted Hartree–Fock orbitals with a frozen core, in def2-TZVPP, plus MP2's change on going to def2-QZVPP. It isn't extrapolated to a complete basis. Transition metals' outer s and p shells, and the d shells of Ga to Br and In to I, are correlated in these valence bases with no counterpoise correction, which overbinds their saddles and complexes (by up to 26 kJ/mol, or 39%, in a few tests in MP2).", "thermal_terms": "Ideal gases at 1 bar, of rigid rotors with unscaled harmonic vibrations, each in one conformer. The entropy of modes under about 100 cm⁻¹ is damped by Grimme's formula. All the methods share these terms.", "rates": "Transition-state theory from the free reactants over each saddle, with Eckart's tunnelling. That is in series with their meeting, as hard spheres 5 Å across, and with the products' parting, by detailed balance with such a meeting (or for a single product, with its falling apart at kT/h). They're forward rates, in the limit of high pressure, with any complex in a steady state. An error of 10 kJ/mol changes one eightfold at 300 °C. The shared entropies' error can be tenfold too, and isn't in the spread."}, "known_errors": ["Against measurements on small molecules, ωB97M-V missed three of our five marks. Its reaction enthalpies are off by 7 kJ/mol on average (8%) in 27 cases with no transition metal, which passed, and by 20 (24%) in 14 with one, which missed. Its 16 rates of abstraction are off threefold on average, which passed. Its 12 other rates are off twentyfold, and their changes between like cases by 106%, which missed. The worst are its only two of transition metals: Ti(NMe2)4 with NH3 is ten million times too slow, for no known reason, and Fe(CO)4 with H2, which changes spin, 20,000 times too fast. Its 20 activation energies are off by 7 kJ/mol (42%), which missed. In that order CCSD(T), which lacks that Ti case, is off by 6%, 16%, elevenfold, eightfold and 21%. Four more cases have no calculated rate. Nearly all the rates are of silanes and germanes, and none is of Mo, W, Ru, Rh or Ir, nor of an exchange between centres, a silylation, an addition to an oxo or a transfer of O.", "In 47 random cases with a rate, most of them small, a separate search from other random starts gave one over ten times higher in 1 (2%), by 300,000 times, and over ten times lower in 2.", "DFT refines only the potential's lowest saddle for a stage, unless that fails. "], "molecules": {"SiHCl3": {"spin": "singlet", "reacting_bonds": ["Si–H 1.47 Å, order 0.94"], "charges_e": ["Si +0.35"], "dipole_D": 0.83, "symmetry_number": 3}, "In(CH3)3": {"spin": "singlet", "reacting_bonds": ["In–C 2.15 Å, order 1.03"], "charges_e": ["In +0.60"], "dipole_D": 0.01, "symmetry_number": 6}, "SiCl3CH3": {"spin": "singlet", "reacting_bonds": ["Si–C 1.84 Å, order 1.18"], "charges_e": ["Si +0.36"], "dipole_D": 2.03, "symmetry_number": 3}, "InH(CH3)2": {"spin": "singlet", "reacting_bonds": ["In–H 1.74 Å, order 0.93"], "charges_e": ["In +0.55"], "dipole_D": 0.66, "symmetry_number": 2}}, "reaction_enthalpy_at_298_K_kJ_mol": {"ωB97M-V": -45.2, "PW6B95-D3(BJ)": -41.9, "PBE0-D3(BJ)": -45.0, "r²SCAN-D4": -45.3, "CCSD(T)": -36.0, "range": "9.3 kJ/mol, 22% of their mean size", "signs": "agree"}, "of_which_zero_point_kJ_mol": -1.9, "reaction_entropy_at_298_K_J_mol_K": -14.8, "ωB97M-V_reaction_free_energy_at_1_bar_kJ_mol": {"100 °C": -40.2, "200 °C": -39.5, "300 °C": -39.0, "400 °C": -38.6}, "paths": [{"whole_spin": "singlet", "tries": 128, "path": "The lowest found. A lower one may exist.", "stages": [{"saddle_between": "the reactants' complex and the products' complex, by descents on the potential, whose saddle is like this one", "imaginary_mode_cm-1": "189i", "enthalpy_over_the_free_reactants_at_298_K_kJ_mol": {"ωB97M-V": 89.4, "PW6B95-D3(BJ)": 82.4, "PBE0-D3(BJ)": 78.8, "r²SCAN-D4": 80.0, "CCSD(T)": 86.1, "range": "10.6 kJ/mol, 13% of their mean size", "signs": "agree"}, "of_which_zero_point_kJ_mol": 8.3, "entropy_at_298_K_J_mol_K": -190.5, "parting": ["Si–H 1.52 Å, order 0.73", "In–C 2.29 Å, order 0.57"], "forming": ["Si–C 2.37 Å, order 0.54", "In–H 2.03 Å, order 0.20"], "other_bonds_between_the_two": ["Si–In 2.86 Å, order 0.21"], "charge_on_the_first_reactants_atoms_e": -0.16, "structure_Å": "Cl 0.00 0.00 0.00; Si -0.74 1.57 1.10; H 0.30 2.45 1.78; Cl -2.66 2.31 1.10; Cl -0.92 0.50 2.91; In 0.90 3.80 0.40; C -0.09 5.53 1.14; H -0.23 6.26 0.32; H -1.08 5.24 1.52; H 0.48 6.02 1.94; C 2.82 3.02 -0.06; H 3.58 3.34 0.67; H 3.13 3.36 -1.06; H 2.76 1.92 -0.07; C -0.59 2.72 -0.96; H -1.35 1.95 -1.15; H -1.13 3.66 -1.20; H 0.18 2.52 -1.73"}]}], "rates": {"°C": [100, 200, 300, 400], "log10_rate_constant_cm3_per_molecule_and_s": {"ωB97M-V": [-28.9, -26.1, -24.3, -23.0], "PW6B95-D3(BJ)": [-27.9, -25.4, -23.7, -22.4], "PBE0-D3(BJ)": [-27.4, -25.0, -23.3, -22.2], "r²SCAN-D4": [-27.6, -25.1, -23.4, -22.2], "CCSD(T)": [-28.4, -25.8, -24.0, -22.7], "range": [1.5, 1.1, 1.0, 0.8]}, "ωB97M-V_log10_chance_per_collision": [-19.3, -16.6, -14.8, -13.5], "ωB97M-V_limited_at_300_°C_by": "a saddle", "ωB97M-V_tunnelling_factor_at_the_highest_saddle": [1.0, 1.0, 1.0, 1.0]}, "run_times": ["search over shapes, conformers and spins, with the learned potential OrbMol-v2, 4 runs (5 to 13 atoms): 11 to 19 s each on 4 vCPUs (AMD EPYC).", "ωB97X-D3(BJ) relaxations and vibrations, and single points in four functionals, in PySCF, 2 runs (5 to 8 atoms): 83 to 155 s each on 8 vCPUs (AMD EPYC, Intel Xeon).", "ωB97X-D3(BJ) relaxations and vibrations, and single points in four functionals, in PySCF, 2 runs (10 to 13 atoms): 175 to 356 s each on 4 vCPUs (AMD EPYC).", "search for a reaction's path, with the learned potential OrbMol-v2, 2 runs (18 atoms): 494 to 679 s each on 16 vCPUs (AMD EPYC).", "ωB97X-D3(BJ) saddle search and vibrations, and single points in four functionals, in PySCF (18 atoms): 1,524 s on 8 vCPUs (AMD EPYC).", "CCSD(T) in a triple-zeta basis, and MP2 in that and a quadruple-zeta one, in PySCF (18 atoms): 7,471 s on 32 vCPUs (Intel Xeon).", "CCSD(T) in a triple-zeta basis, and MP2 in that and a quadruple-zeta one, in PySCF (5 atoms): 143 s on 4 vCPUs (AMD EPYC).", "CCSD(T) in a triple-zeta basis, and MP2 in that and a quadruple-zeta one, in PySCF, 3 runs (8 to 13 atoms): 217 to 517 s each on 8 vCPUs (AMD EPYC)."]}